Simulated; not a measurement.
{"material": "I4₁/amd YSi₂(001) on F-43m GaP(110)", "family": "metals on semiconductors and insulators", "design": {"substrate": "GaP", "film": "YSi2", "fit": 1}, "method": "One abrupt interface between two stoichiometric slabs in vacuum, at 0 K, with the film strained to the substrate. Indices are on the axes of each space group's standard setting. Each crystal was relaxed beforehand in r²SCAN+rVV10 in VASP. The learned potential PET-MAD ranked its faces and endings, and with D3 chose the arrangement, and but for magnetic metals and some other magnets set the film's thinning and inner displacements and each slab's far face, which DFT holds as they are. r²SCAN+rVV10 in our DFT code (PAW, 480 eV, dipole correction) relaxed up to 6 Å on each side of the interface, and the same atoms of each slab alone, for up to three pairs of endings. The values are those of the pair with the highest work of separation less the cost of its two cuts, which is the potential's less what the bare slabs gain in DFT. Band edges are those of the unstrained bulk crystals in HSE06, plus any spin–orbit shift from r²SCAN in VASP, lined up by the atoms' potentials in each slab's middle, and followed to the interface along any field there.", "check_against_measurements": {"summary": "The barriers were compared with published measurements on 249 pairs, whatever face was measured and with a pair's two barriers related by its measured gap, and were 0.45 eV off for electrons and 0.53 for holes (root mean square), with the largest misses on wide gaps. Their differences between two substrates under one metal beat predicting none, though for electrons only narrowly without the gaps of over 5 eV, but those between two metals on one substrate didn't: they were 0.44 eV off against 0.38, though 70% of those measured at 0.2 eV or more had the right sign. The works were compared with those of 62 pairs, mostly from liquid drops on ceramics or glass and then raised by 28% (the median by which the solid metals' calculated surface energies exceed their liquids' measured surface tensions), and were 0.76 J/m² too high on average, most of all on nitrides, SiC and diamond, and their differences were worse than predicting none (1.04 against 0.54 J/m²). The dipole is unchecked. Where two metals' barriers were calculated to differ by 0.65 eV or more, the measured difference was typically a third of that, so a ranking of metals is the calculation's, and may not hold in real contacts. The 25 electron barriers that were calculated at 0.6 eV or less, with 1.5 eV or more for holes, were 0.5 eV too low on average. About a fifth of the library was added after this comparison: most of its magnets, ordered alloys and semimetals, every crystal of over 24 atoms, and those with Pr, Nd or a noble gas. Eleven electron barriers with those metals, seven of them Cr's, were then 0.77 eV off, or 0.43 without Cr on BN, which was 2.2 eV too low. Three more were stopped unfinished.", "properties": {"electron barrier": {"bar": "missed, with an error in a change of substrate of 0.63 eV, against a bar of 0.40 and 1.31 for predicting no change", "least_change_taken_as_resolved": "0.65 eV"}, "hole barrier": {"bar": "missed, with an error in a change of substrate of 0.80 eV, against a bar of 0.40 and 1.71 for predicting no change", "least_change_taken_as_resolved": "0.8 eV"}}, "failed": {"a barrier's change between two metals on one substrate": "an error of 0.44 eV, against a bar of 0.40 and 0.38 for predicting no change", "work of separation": "an error in a change of 1.04 J/m², against a bar of 0.45 and 0.54 for predicting no change"}}, "known_limit": "Against measurements of liquid metals on crystals with a gap, this method's works of separation did worse than predicting no change. They are those of ideal, clean faces, and can be many times the measured ones, above all on diamond, SiC and nitrides. Our DFT code often warns that a k-mesh, which is shifted off Γ, lacks the crystal's symmetry. For 107 bulk crystals with that warning, the HSE06 gaps were within 0.1 eV of VASP's. Its effect on the slabs is untested.", "warnings": ["Nothing tests how far the two crystals would react in time, or whether this interface could be grown. Other faces, endings or oxygen contents can give very different values."], "caution": "Some of these results are doubtful; see the notes after them.", "substrate": {"formula": "GaP", "space_group": "F-43m", "lattice_lengths_A": [5.434, 5.434, 5.434], "face": "(110)", "cells_in_the_ending": 1, "outer_planes_before_relaxing": "GaP, GaP at 1.9 Å", "on_the_relaxed_bare_face": "each element's outermost atom lies at a depth of 0.0 Å for P and 0.6 Å for Ga", "hse06_gap_eV": 2.21, "r2scan_rvv10_gap_without_spin_orbit_coupling_eV": 1.79, "spin_orbit_coupling_included": true, "bare_ionisation_energy_eV": 5.75, "bare_electron_affinity_eV": 3.53}, "film": {"formula": "YSi2", "space_group": "I4_1/amd", "lattice_lengths_A": [3.953, 3.953, 14.593], "face": "(001)", "cells_in_the_ending": 1, "outer_planes_before_relaxing": "Si, Y at 1.2 Å, Si at 2.4 Å", "on_the_relaxed_bare_face": "each element's outermost atom lies at a depth of 0.0 Å for Si and 1.1 Å for Y", "note": "The lattice lengths are the unstrained crystal's, and the bare levels the strained film's.", "bare_work_function_eV": 4.56}, "fit": "4 cells of YSi₂(001) on 3 of GaP(110), with [1-10] along [001], in 62.6 Å² and 108 atoms; the film is strained by +3.1% and −2.8% in the plane and +0.0% along its normal", "values": {"electron_barrier_eV": 1.33, "hole_barrier_eV": 0.88, "work_of_separation_J_per_m2": 1.11, "shortest_distance_across_A": 2.25, "interface_dipole_eV": -0.3}, "standard_errors": {}, "definitions": {"electron_barrier_eV": "The substrate's conduction edge less the Fermi level.", "hole_barrier_eV": "The Fermi level less the substrate's valence edge.", "work_of_separation_J_per_m2": "The energy to part the interface into two relaxed slabs, with the film still strained.", "shortest_distance_across_A": "The shortest distance between an atom of the substrate and one of the film.", "interface_dipole_eV": "How far joining raises the film's levels against the substrate's, from where a common vacuum level puts them."}, "search": ["the learned potential PET-MAD, with D3's dispersion, relaxed 32 placings, and has a work of separation of 1.06 J/m² for this one", "GaP ends, before relaxing and in one cell of its face, in GaP, GaP at 1.9 Å", "YSi₂ ends, before relaxing and in one cell of its face, in Si, Y at 1.2 Å, Si at 2.4 Å"], "other_endings": [], "bonding": "shortest distance across 2.25 Å (Si–P, the film's atom first); contacts within 1.17 times their covalent radii and 0.7 Å of both atoms' shortest: Si–P 3.2 per nm² at 2.25–2.26 Å, Si–Ga 3.2 per nm² at 2.48–2.51 Å, Y–P 1.6 per nm² at 3.17 Å, Y–Ga 1.6 per nm² at 3.30 Å", "structure": {"cell_A": [[0.0, 5.434, 0.0], [-11.528, 0.0, 0.0], [0.0, 0.0, 46.08]], "symbols": "Ga P Ga P Ga P Ga P Ga P Ga P Ga P Ga P Ga P Ga P Ga P Ga P Ga P Ga P Ga P Ga P Ga P Ga P Ga P Ga P Ga P Ga P Ga P Ga P Ga P Ga P Ga P Ga P Ga P Ga P Si Y Si Si Y Si Si Y Si Si Y Si Si Y Si Si Y Si Si Y Si Si Y Si Si Y Si Si Y Si Si Y Si Si Y Si Si Y Si Si Y Si Si Y Si Si Y Si", "substrate_atoms": 60, "positions_from_the_learned_potential_A": [[-5.77, 2.34, 7.41], [-7.69, 1.2, 6.81], [-7.69, 0.0, 8.86], [-5.77, 4.08, 8.95], [-5.76, 2.7, 10.87], [-7.69, 1.34, 10.84], [-7.69, 0.0, 12.77], [-5.76, 4.08, 12.77], [-5.76, 2.72, 14.69], [-7.69, 1.36, 14.69], [-7.69, 0.0, 16.62], [-5.76, 4.08, 16.62], [-5.76, 2.72, 18.54], [-7.69, 1.36, 18.54], [-7.71, 5.43, 20.45], [-5.77, 4.11, 20.39], [-5.74, 2.67, 22.19], [-7.66, 1.33, 22.41], [-7.62, 5.37, 24.33], [-5.67, 3.96, 24.14], [-1.93, 2.34, 7.41], [-3.85, 1.2, 6.81], [-3.84, 0.0, 8.86], [-1.92, 4.08, 8.95], [-1.92, 2.7, 10.87], [-3.84, 1.34, 10.84], [-3.84, 0.0, 12.77], [-1.92, 4.08, 12.77], [-1.92, 2.72, 14.69], [-3.84, 1.36, 14.69], [-3.84, 0.0, 16.62], [-1.92, 4.08, 16.62], [-1.92, 2.72, 18.54], [-3.84, 1.36, 18.54], [-3.8, 5.41, 20.41], [-1.9, 4.06, 20.48], [-1.96, 2.79, 22.46], [-3.82, 1.35, 22.29], [-3.86, 0.13, 24.3], [-2.02, 4.02, 24.48], [-9.61, 2.34, 7.41], [-0.01, 1.2, 6.81], [-0.0, 0.0, 8.86], [-9.61, 4.08, 8.95], [-9.61, 2.7, 10.87], [-0.0, 1.34, 10.84], [0.0, 0.0, 12.77], [-9.61, 4.08, 12.77], [-9.61, 2.72, 14.69], [0.0, 1.36, 14.69], [0.0, 0.0, 16.62], [-9.61, 4.08, 16.62], [-9.61, 2.72, 18.54], [0.0, 1.36, 18.54], [-0.01, 0.03, 20.48], [-9.62, 4.07, 20.48], [-9.6, 2.68, 22.39], [-0.04, 1.41, 22.43], [-0.15, 5.42, 24.3], [-9.64, 4.2, 24.25], [-11.14, 4.98, 39.27], [-8.25, 4.98, 38.17], [-11.14, 4.99, 36.98], [-9.69, 0.91, 35.74], [-9.69, 3.62, 34.54], [-9.69, 0.91, 33.42], [-8.26, 4.97, 32.18], [-11.14, 4.97, 31.06], [-8.25, 5.08, 29.85], [-9.71, 3.65, 28.68], [-9.81, 0.85, 27.57], [-9.65, 3.39, 26.35], [-5.37, 4.98, 39.27], [-2.49, 4.98, 38.17], [-5.37, 4.99, 36.98], [-3.93, 0.91, 35.74], [-3.93, 3.62, 34.54], [-3.93, 0.91, 33.42], [-2.49, 4.97, 32.18], [-5.39, 5.02, 31.1], [-2.64, 4.74, 29.81], [-4.02, 3.47, 27.22], [-3.83, 0.77, 27.62], [-5.12, 2.24, 25.51], [-2.49, 2.26, 39.27], [-11.13, 2.27, 38.17], [-2.49, 2.27, 36.98], [-1.05, 3.62, 35.74], [-1.05, 0.91, 34.54], [-1.04, 3.63, 33.42], [-11.14, 2.26, 32.18], [-2.48, 2.19, 31.11], [-11.15, 2.25, 29.87], [-1.06, 0.81, 28.73], [-1.08, 3.57, 27.4], [-1.11, 0.92, 26.41], [-8.25, 2.26, 39.27], [-5.37, 2.27, 38.17], [-8.26, 2.27, 36.98], [-6.81, 3.62, 35.74], [-6.81, 0.91, 34.54], [-6.81, 3.63, 33.42], [-5.38, 2.26, 32.18], [-8.26, 2.31, 31.07], [-4.84, 2.77, 29.42], [-6.67, 1.11, 28.76], [-6.88, 3.81, 27.61], [-7.02, 1.17, 26.37]], "relaxed_positions_A": [[-5.77, 2.34, 7.41], [-7.69, 1.2, 6.81], [-7.69, 0.0, 8.86], [-5.77, 4.08, 8.95], [-5.76, 2.7, 10.87], [-7.69, 1.34, 10.84], [-7.69, 0.0, 12.77], [-5.76, 4.08, 12.77], [-5.76, 2.72, 14.69], [-7.69, 1.36, 14.69], [-7.69, 0.0, 16.62], [-5.76, 4.08, 16.62], [-5.76, 2.72, 18.54], [-7.69, 1.36, 18.54], [-7.7, 5.43, 20.47], [-5.76, 4.11, 20.39], [-5.71, 2.66, 22.19], [-7.64, 1.34, 22.42], [-7.56, 5.37, 24.36], [-5.64, 3.95, 24.12], [-1.93, 2.34, 7.41], [-3.85, 1.2, 6.81], [-3.84, 0.0, 8.86], [-1.92, 4.08, 8.95], [-1.92, 2.7, 10.87], [-3.84, 1.34, 10.84], [-3.84, 0.0, 12.77], [-1.92, 4.08, 12.77], [-1.92, 2.72, 14.69], [-3.84, 1.36, 14.69], [-3.84, 0.0, 16.62], [-1.92, 4.08, 16.62], [-1.92, 2.72, 18.54], [-3.84, 1.36, 18.54], [-3.8, 5.42, 20.44], [-1.9, 4.06, 20.47], [-1.94, 2.78, 22.46], [-3.8, 1.32, 22.34], [-3.81, 0.09, 24.39], [-1.96, 3.98, 24.48], [-9.61, 2.34, 7.41], [-0.01, 1.2, 6.81], [-0.0, 0.0, 8.86], [-9.61, 4.08, 8.95], [-9.61, 2.7, 10.87], [-0.0, 1.34, 10.84], [0.0, 0.0, 12.77], [-9.61, 4.08, 12.77], [-9.61, 2.72, 14.69], [0.0, 1.36, 14.69], [0.0, 0.0, 16.62], [-9.61, 4.08, 16.62], [-9.61, 2.72, 18.54], [0.0, 1.36, 18.54], [0.0, 0.02, 20.5], [-9.61, 4.06, 20.49], [-9.59, 2.7, 22.44], [-0.02, 1.41, 22.43], [-0.14, 5.43, 24.32], [-9.61, 4.23, 24.3], [-11.23, 4.95, 39.26], [-8.34, 4.95, 38.16], [-11.23, 4.95, 36.97], [-9.78, 0.87, 35.72], [-9.78, 3.59, 34.53], [-9.78, 0.88, 33.41], [-8.35, 4.94, 32.16], [-11.21, 4.95, 31.06], [-8.23, 5.09, 29.84], [-9.73, 3.65, 28.72], [-9.83, 0.87, 27.61], [-9.74, 3.42, 26.41], [-5.46, 4.95, 39.26], [-2.58, 4.95, 38.16], [-5.46, 4.95, 36.97], [-4.02, 0.87, 35.72], [-4.02, 3.59, 34.53], [-4.02, 0.88, 33.41], [-2.58, 4.94, 32.16], [-5.46, 4.97, 31.14], [-2.69, 4.75, 29.83], [-4.02, 3.54, 27.08], [-3.88, 0.81, 27.62], [-5.18, 2.24, 25.52], [-2.58, 2.23, 39.26], [-11.22, 2.23, 38.16], [-2.58, 2.24, 36.97], [-1.14, 3.59, 35.72], [-1.14, 0.87, 34.53], [-1.14, 3.59, 33.41], [-11.23, 2.22, 32.16], [-2.54, 2.17, 31.1], [-11.18, 2.25, 29.86], [-1.13, 0.83, 28.72], [-1.11, 3.57, 27.51], [-1.15, 0.95, 26.42], [-8.35, 2.23, 39.26], [-5.46, 2.23, 38.16], [-8.35, 2.24, 36.97], [-6.9, 3.59, 35.72], [-6.9, 0.87, 34.53], [-6.9, 3.59, 33.41], [-5.47, 2.22, 32.16], [-8.34, 2.27, 31.1], [-4.75, 2.92, 29.28], [-6.59, 1.16, 28.85], [-6.92, 3.79, 27.64], [-7.04, 1.14, 26.45]], "largest_force_eV_per_A": 0.049}, "notes_on_the_results": {"warnings": ["The joined cell has rearranged, moving an atom of Si in YSi₂ by 1.9 Å, and another search could end elsewhere."]}, "run_times": ["structure search with the learned potential PET-MAD and D3 (108 atoms): 173 s on 16 vCPUs (AMD EPYC).", "r²SCAN+rVV10 potentials and edges of a bulk crystal in our DFT code (2 atoms): 3 s on 16 vCPUs (AMD EPYC).", "HSE06 band edges of a bulk crystal in our DFT code (2 atoms): 8 s on 16 vCPUs (Intel Xeon).", "r²SCAN+rVV10 relaxation of a slab in our DFT code, 3 runs (48 to 108 atoms): 38 to 259 s each on 16 vCPUs (Intel Xeon).", "r²SCAN+rVV10 single point of a slab in our DFT code, 3 runs (48 to 108 atoms): 55 to 366 s each on 16 vCPUs (Intel Xeon)."]}